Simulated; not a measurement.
{"formula": "Cu3Ga4Se8", "space_group": "P-4", "property": "Bader charges", "method": {"name": "r²SCAN, with Bader's analysis of the density", "program": "our DFT code", "known_error": "In our tests on over 100 crystals, our DFT code's and VASP's mean charges of an element differed by 0.01 e in the median, and by about 0.3 e at most, in perchlorates, where our DFT code's match a calculation with all the electrons."}, "notes": ["A Bader charge is not an oxidation state: in a salt it's usually smaller, and in an alloy it also counts how the atoms share the space.", "Our own script averages the atoms' charges, and gives any maximum of the density on a bond between two like atoms of a non-metal or metalloid to those atoms.", "Electrons between the atoms, as in an electride, count as an atom's unless the density has a maximum there."], "values": {"mean_charges_e": {"Cu": 0.46, "Ga": 1.05, "Se": -0.7}, "mean_basin_volumes_Å3": {"Cu": 15.0, "Ga": 14.7, "Se": 29.4}}, "structure": {"cell": {"a": 5.569, "c": 10.948}, "sites": [["Cu", "1a", 0, 0, 0], ["Cu", "2g", 0, 0.5, 0.2577], ["Ga", "1b", 0, 0, 0.5], ["Ga", "1c", 0.5, 0.5, 0], ["Ga", "2g", 0, 0.5, 0.7407], ["Se", "4h", 0.2446, 0.2499, 0.1272], ["Se", "4h", 0.2592, 0.7382, 0.382]], "relaxed_in": "r²SCAN", "starting_structure": "a guess, made by putting other elements into another crystal's structure, and relaxing or resizing it with learned potentials"}, "ground_state": {"method": "r²SCAN", "program": "our DFT code", "energy_above_hull_meV_per_atom": 8, "magnetic_order": "none"}, "run_times": {"this_property": ["Our DFT code, r²SCAN single point with Bader charges (15 atoms, 294 k-points): 29 s on 16 vCPUs (AMD EPYC)."]}}